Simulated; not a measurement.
{"title": "Diffusion of Zn through Mo₂C, as an interstitial", "series": ["Guests in Mo₂C, between the sites", "Zn in conducting carbides, between the sites"], "method": "Plane-wave PAW DFT in our DFT code, in a neutral periodic cell of the ideal crystal, of fixed size, at 0 K, with no zero-point energy or spin–orbit coupling. The learned potential PET-OMat-S 1.0 proposed starting structures, and gives none of the values. r²SCAN relaxed them with quicker settings: a 2×2×2 k-mesh, a smearing of 0.2 eV, coarser grids, larger cores for a host's late metals, and plane waves that fade out around 390 eV. r²SCAN's energies are single points at those structures, on a 6×6×5 mesh (interpolated from a coarser one) with that cutoff at 450 eV and a search for lower electronic and magnetic states, and are extrapolated from a smearing of 0.1 eV to none. PBEsol, RPBE and optB86b-vdW gave single points on the coarse mesh, with spin only where r²SCAN has moments and with those structures stretched to each one's own lattice, and take r²SCAN's correction for the mesh.", "search": "The potential found 13 forms and tried 65 paths between them. r²SCAN then made 18 relaxations, screened the saddles that could matter by single points, and made 11 climbing-image elastic bands, from bent starts. No saddle's vibrations were calculated. The search lets the guest push out a host atom that stays near, but adds no other defect to the ideal crystal. This is diffusion through the perfect lattice, while in a real film grain boundaries are often much faster.", "definitions": "The migration barrier is the highest saddle of the lowest path found on which the guest can travel without end, over the defect's lowest form. The highest saddle over the guest's own element is the solution energy plus the barrier. The guest comes from hexagonal close-packed Zn. The host's formation energy takes its carbon from diamond. A relaxation volume is by how much the defect would swell the crystal at a fixed shape (which the bulk modulus also assumes), and directions are on the conventional cell's three axes.", "known_errors": "Interstitials' barriers in compounds haven't been checked against measurements. In tests, a final mesh 1.6 times as dense moved 9 barriers by 0.01 eV on average (0.4% of their size, and 0.03 eV at most), and 21 vacancies' formation energies by 0.03 eV on average (1.4% of their size, and 0.13 eV at most). Cells of twice the size moved 14 barriers by 0.09 eV on average (3.0% of their size, and 0.39 eV at most), and 12 vacancies' formation energies by 0.07 eV on average (2.3% of their size, and 0.29 eV at most). VASP in our DFT code's place moved 7 barriers by 0.01 eV on average (0.3% of their size, and 0.02 eV at most), and 4 vacancies' formation energies by 0.01 eV on average (0.3% of their size, and 0.02 eV at most). The search can miss a lower path or form. Of 53 routes that a test searched again, twice as hard and with other potentials, 4 ended with a saddle or a resting form over 0.1 eV lower, and 2 with one that much higher, by up to 23% of the barrier. ", "host": {"name": "Mo₂C", "structure": "anti-α-PbO₂ type", "space_group": "Pbcn (60)", "r²SCAN lattice constants, Å": [4.725, 6.052, 5.209], "r²SCAN bulk modulus, GPa": 308, "supercell": "144 sites, at least 12.05 Å from their images", "formation energy, eV per atom": {"r²SCAN": -0.17, "PBEsol": -0.2, "RPBE": -0.18, "optB86b-vdW": -0.19}, "r²SCAN mean Bader charges, e": {"Mo": 0.8, "C": -1.61}, "r²SCAN chemical potentials, in eV from the pure elements'": {"Mo-rich": {"Mo": 0.0, "C": -0.51}, "C-rich": {"Mo": -0.25, "C": 0.0}}}, "values": {"migration barrier, eV": {"r²SCAN": 1.5, "PBEsol": 1.54, "RPBE": 1.4, "optB86b-vdW": 1.47}, "solution energy, eV": {"r²SCAN": 4.36, "PBEsol": 4.37, "RPBE": 4.48, "optB86b-vdW": 4.27}, "highest saddle over the guest's own element, eV": {"r²SCAN": 5.86, "PBEsol": 5.91, "RPBE": 5.88, "optB86b-vdW": 5.74}, "directions": "That barrier is for travel along [0 0 1] or any equivalent.", "migration barrier in all three dimensions, eV": {"r²SCAN": 2.38, "PBEsol": 2.56, "RPBE": 2.37, "optB86b-vdW": 2.44}, "agreement": "r²SCAN, PBEsol, RPBE and optB86b-vdW put the migration barrier from 1.40 to 1.54 eV, a spread of 9% of r²SCAN's value."}, "rates": {"about": "Each is log₁₀ of a rate in s⁻¹, as ν exp(−E/kT) with that functional's energy. ν is 3.4 THz, the frequency in a sine-shaped well of the limiting hop's r²SCAN height, length and mass. That leaves out the entropy and the number of equivalent hops, which can add two or more decades, and an error of 0.1 eV is 0.75 decades at 400 °C.", "one interstitial's passages over the highest saddle": {"100 °C": {"r²SCAN": -7.7, "PBEsol": -8.3, "RPBE": -6.4, "optB86b-vdW": -7.3}, "400 °C": {"r²SCAN": 1.3, "PBEsol": 1.0, "RPBE": 2.0, "optB86b-vdW": 1.6}, "800 °C": {"r²SCAN": 5.5, "PBEsol": 5.3, "RPBE": 5.9, "optB86b-vdW": 5.7}}}, "the lowest form, in r²SCAN": {"form": "The guest lies off the sites, 2.07 Å from the nearest.", "guest's nearest atoms' distances, Å": {"C": [2.34, 2.35, 2.97, 3.02, 3.02], "Mo": [2.36, 2.36, 2.39, 2.39, 2.4, 2.4]}, "guest's Bader charge, e": -0.19, "guest's Bader volume, Å³": 11.1, "guest's moment, μB": 0.0, "relaxation volume, Å³": 13.8, "atoms around the guest (x y z from it, Å)": "C -2.34 0.05 0.00; C 2.35 0.05 0.00; Mo 1.35 -0.03 1.94; Mo -1.35 -0.03 -1.94; Mo -1.33 1.77 0.90; Mo 1.33 1.77 -0.90; Mo -1.37 -1.69 1.01; Mo 1.37 -1.69 -1.01; C 0.00 -2.97 0.00; C -0.03 -1.49 2.63; C 0.03 -1.49 -2.63; C 0.00 3.15 0.00"}, "the highest saddle, in r²SCAN": {"on a hop in which": "the guest moves 3.07 Å", "guest's nearest atoms' distances, Å": {"Mo": [2.26, 2.27, 2.55, 2.63, 2.67, 2.73], "C": [2.46, 2.55, 2.72, 2.77]}, "guest's Bader charge, e": 0.0, "guest's Bader volume, Å³": 11.5, "guest's moment, μB": 0.0, "relaxation volume, Å³": 15.0, "atoms around the guest (x y z from it, Å)": "Mo 1.52 1.44 -0.84; Mo -1.88 -1.15 0.54; C 2.01 0.67 1.25; Mo 0.84 -0.88 2.25; C 2.04 -0.76 -1.34; Mo 0.91 -2.43 -0.43; Mo -1.52 2.17 0.33; C -0.35 2.29 -1.43; Mo -1.48 0.66 -2.20; C -0.31 -2.42 1.30; C -2.73 0.65 1.29; C -2.73 -0.84 -1.34; Mo 0.90 2.20 2.12; Mo 0.88 -0.80 -3.03; Mo 3.20 -0.81 0.37; Mo -1.50 0.65 2.96"}, "path": {"about": "Energies here are r²SCAN's with the quicker settings, over form A, which is the lowest with the final ones. These hops can be repeated without end, and each round advances the guest by 2.6 Å along [0 0 1] on average.", "forms": {"A": {"energy, eV": 0.0, "form": "The guest lies off the sites, 2.07 Å from the nearest."}}, "hops": [{"from": "A", "to": "A", "in which": "the guest moves 3.07 Å", "top, eV": 1.48}]}, "run_times": ["r²SCAN relaxation of the perfect supercell, in our DFT code (144 atoms): 133 s on 16 vCPUs (AMD EPYC).", "r²SCAN single points at the full cutoff, on the fine mesh with a search for lower electronic states, and on the coarse mesh, in our DFT code (144 atoms): 696 s on 32 vCPUs (AMD EPYC).", "single points in PBEsol, RPBE, optB86b-vdW, in our DFT code (144 atoms): 395 s on 8 vCPUs (AMD EPYC).", "relaxations of a reference crystal or molecule in each functional, in our DFT code, 8 runs (1 to 12 atoms): 5 to 66 s each on 8 vCPUs (AMD EPYC, Intel Xeon).", "a search for forms and paths with the learned potential PET-OMat-S 1.0, which only proposes structures (145 atoms): 1,270 s on 8 vCPUs (Intel Xeon).", "a stretch of the search for the lowest path, which is many r²SCAN relaxations and elastic bands, in our DFT code (145 atoms): 379 s on one H100.", "r²SCAN single points at the full cutoff, on the fine mesh with a search for lower electronic states, and on the coarse mesh, in our DFT code, 3 runs (145 atoms): 43 to 48 s each on one H100.", "single points in PBEsol, RPBE, optB86b-vdW, in our DFT code (145 atoms): 23 s on one H100."]}